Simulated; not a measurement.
{"series": "Thermal ALD on CoAl(110) from Co(iPr-dad)2", "what_changes": "the co-reactant", "about": "These values are gathered from the members' own records, and the series may have further members that aren't given here. A pair of members is compared in the methods that have both. The methods disagree on it if two put it in opposite orders, each by more than any stated margin, and it's otherwise too close to tell if one is within that margin. Signs are counted likewise. A percentage is null where the mean size is within the margin. Agreement between methods doesn't show that they're right.", "quantities": [{"quantity": "the lowest temperature at which the film grows, limited or not, in K", "methods_and_checks": ["Our own mean-field simulations of thermal ALD on one face of the film, every 25 °C from 50 to 650 °C, with rate constants from plane-wave DFT: rev-vdW-DF2's structures and vibrations, and each functional's single points. Doses are 10 Pa of the precursor for 2 s and 100 Pa of each co-reactant for 10 s. optB88-vdW is close kin to rev-vdW-DF2, and RPBE has no dispersion, which can give a molecule a false barrier to landing. The model has only the film's own surface and buries free carbon only where a quantity says so, so it can miss the decomposition that ends a real window. It assumes that by-products never return, so that an uphill cycle can run, that a dose of Si or B limits itself, and that just one layer of a compound film can react in a cycle, and mixes freely. It also assumes that H and a co-reactant's own species don't crowd the precursor's, though in DFT's layers they do. Many windows rest on that, so a note gives rev-vdW-DF2's value with shared crowding where it differs. Each cycle has its own list of steps, whose choice can change a carbon-bearing precursor's growth hundreds of times, and decide whether there is any. A full layer can jam, since a step's products need their whole size in it, which can give a false lack of growth. Growth can be very sensitive to those sizes: making one residue 7% smaller cut one cycle's a hundredfold, and giving fragments that differ only in H their own sizes, in place of one, moved some onsets by over 200 K, in several functionals alike. Growth counts as the film's where it's near its composition, the precursor doesn't go on depositing with its residues, and no one foreign solid stays favoured, with over one atom a nm² of its foreign elements on the face, through all the doses (in unlimited growth, the precursor's) of the last cycle, or of most of the last ones where they swing. One usually is after some dose, so a real film may be impure. Growth doesn't count as self-limited where a longer dose of the precursor, or of a co-reactant with Al or Zn, was found to raise the deposit steeply, to several layers. All four functionals put every checked deposition from a halide, a carbonyl or RuO4 too far uphill, by about half of its enthalpy's mean size, so a lack of growth, or etching, may be false even where they agree. This model missed our pass mark against published processes (70% of each outcome right, and temperatures within 50 K, better than guessing their median and 75% in order). So did an earlier version, whose cases guided its changes. It ran at its own doses, on flat faces, and is fitted to no case, but wasn't built blind to any. Growth counted, self-limited or not, at any temperature that the paper tried, unless one foreign solid stayed favoured. The figures are rev-vdW-DF2's. Its new cases are too few for a pass. Of 6 processes that grew the metal, it grew it in 3, but all of those are just old cases with one more dose. In 6 that grew an oxide or a nitride, it grew no metal, but nothing else either. For 7 precursors, its temperatures of decomposition were a mean 219 K from the published ones (42% of the absolute temperature; +162 K with its sign), or 120 K (23%; +40 K) if their carbon can become graphite, against 85 K for guessing their median. Many of the published ones are only upper bounds, and one is disputed. On the old cases, which are no test of the changes, it grew the metal in 19 of the 24 that did (RPBE in 4, and rev-vdW-DF2 in 2 if every adsorbate crowds every other), and wrongly in 3 of the 11 that didn't. It was off by 78 K (16%; +58 K) in 18 lowest reported temperatures of growth, against 47 K for guessing, and by 267 K (50%; +255 K) in 8 of decomposition, or 126 K (24%; +37 K) with graphite, against 86 K. Temperatures outside 50 to 650 °C count as those ends, and without graphite 9 of the 15 precursors didn't decompose below 650 °C. Most of the processes that grew the metal burn the ligands of Ru, Rh or Ir, and none confirms the model's growth from a chloride, or of a silicide or an aluminide. The model also missed our pass mark on published processes for Co, Cu, Ni, Pt, W and four nitrides, with no silicide or aluminide among them. They were listed beforehand, but the model was then changed after runs on closely related cycles, and a few weren't calculated. In rev-vdW-DF2 it grew the metal in 13 of 15 that did (7 if every adsorbate crowds every other, and 4 in RPBE), though two of those were only a Cu precursor's own decomposition. The count stayed at 13 until more of nitrogen's steps were added, which made it 14, but that came after these results had been seen, so the gain is no test. It grew the metal in just 2 of 12 more that had been set aside as poorer tests. It grew a conducting nitride in 2 of 10 that did, and only from 450 °C. Of 28 that gave an oxide, another nitride or nothing, it wrongly grew the conductor in 11 (4 with that crowding), and nothing in 14. With O₂ or O₃ as the only co-reactant, all 12 processes of Co, Cu, Ni and W really gave oxides, but it gave the metal in 7. It was off by a mean 122 K (23% of the absolute temperature; +89 K with its sign) in 11 lowest reported temperatures of growth, most of all on the nitrides, against 79 K for guessing their median. In 11 temperatures of decomposition, many only bounds and none on Cu or Ni, it was off by 264 K (51%; +264 K), or 135 K (26%; +84 K) with graphite, against 66 K. Those figures count as 650 °C the 2 that didn't grow below that, and the 7 that didn't decompose (1 with graphite)."], "members": [{"member": "Al(C2H5)3", "note": "None up to 923 K in rev-vdW-DF2, r²SCAN+rVV10, optB88-vdW and RPBE. The precursor's carbon has no sink in the model's main runs, so any that stays shuts the face, and limits the growth by assumption. A lack of deposition by the precursor alone, or a window's upper end, is therefore no sign that it's stable. In the other limit, if its carbon can also become graphite with no barrier, which may be too easy, the precursor alone first goes on depositing at 475 °C in rev-vdW-DF2. Only bare C atoms and chains become graphite, so any other fragments can jam the face, and delay that by over 100 K."}, {"member": "Al(CH3)2Cl and then H2", "note": "None up to 923 K in RPBE. With shared crowding, 473 K. The cycles already deposit from 498 K in optB88-vdW (solid AlN), and only the favouring of that solid keeps this from counting. How much of it would form wasn't calculated. At 375 °C rev-vdW-DF2 favours solid AlN after Co(iPr-dad)2, by 0.81 eV an atom; and C after Al(CH3)2Cl, by 1.92 eV an atom. The model keeps such atoms on top, for another dose to remove, so a real film may be less pure, or that solid. The precursor's carbon has no sink in the model's main runs, so any that stays shuts the face, and limits the growth by assumption. A lack of deposition by the precursor alone, or a window's upper end, is therefore no sign that it's stable. In the other limit, if its carbon can also become graphite with no barrier, which may be too easy, the precursor alone first goes on depositing at 475 °C in rev-vdW-DF2. Only bare C atoms and chains become graphite, so any other fragments can jam the face, and delay that by over 100 K.", "rev-vdW-DF2": 598.0, "r²SCAN+rVV10": 698.0, "optB88-vdW": 623.0}, {"member": "Al(CH3)3", "note": "None up to 923 K in rev-vdW-DF2, r²SCAN+rVV10, optB88-vdW and RPBE. The precursor's carbon has no sink in the model's main runs, so any that stays shuts the face, and limits the growth by assumption. A lack of deposition by the precursor alone, or a window's upper end, is therefore no sign that it's stable. In the other limit, if its carbon can also become graphite with no barrier, which may be too easy, the precursor alone first goes on depositing at 475 °C in rev-vdW-DF2. Only bare C atoms and chains become graphite, so any other fragments can jam the face, and delay that by over 100 K."}, {"member": "Al(CH3)3 and then H2", "note": "None up to 923 K in rev-vdW-DF2, r²SCAN+rVV10, optB88-vdW and RPBE. The precursor's carbon has no sink in the model's main runs, so any that stays shuts the face, and limits the growth by assumption. A lack of deposition by the precursor alone, or a window's upper end, is therefore no sign that it's stable. In the other limit, if its carbon can also become graphite with no barrier, which may be too easy, the precursor alone first goes on depositing at 475 °C in rev-vdW-DF2. Only bare C atoms and chains become graphite, so any other fragments can jam the face, and delay that by over 100 K."}, {"member": "Al(CH3CH(CH2)CH3)3", "note": "None up to 923 K in rev-vdW-DF2, r²SCAN+rVV10, optB88-vdW and RPBE. The precursor's carbon has no sink in the model's main runs, so any that stays shuts the face, and limits the growth by assumption. A lack of deposition by the precursor alone, or a window's upper end, is therefore no sign that it's stable. In the other limit, if its carbon can also become graphite with no barrier, which may be too easy, the precursor alone first goes on depositing at 475 °C in rev-vdW-DF2. Only bare C atoms and chains become graphite, so any other fragments can jam the face, and delay that by over 100 K."}, {"member": "Al(N(CH3)2)3 and then H2", "note": "None up to 923 K in rev-vdW-DF2, r²SCAN+rVV10, optB88-vdW and RPBE. The precursor's carbon has no sink in the model's main runs, so any that stays shuts the face, and limits the growth by assumption. A lack of deposition by the precursor alone, or a window's upper end, is therefore no sign that it's stable. In the other limit, if its carbon can also become graphite with no barrier, which may be too easy, the precursor alone first goes on depositing at 475 °C in rev-vdW-DF2. Only bare C atoms and chains become graphite, so any other fragments can jam the face, and delay that by over 100 K."}, {"member": "AlCl3 and then H2", "note": "None up to 923 K in optB88-vdW and RPBE. With shared crowding, none. The precursor's carbon has no sink in the model's main runs, so any that stays shuts the face, and limits the growth by assumption. A lack of deposition by the precursor alone, or a window's upper end, is therefore no sign that it's stable. In the other limit, if its carbon can also become graphite with no barrier, which may be too easy, the precursor alone first goes on depositing at 475 °C in rev-vdW-DF2. Only bare C atoms and chains become graphite, so any other fragments can jam the face, and delay that by over 100 K.", "rev-vdW-DF2": 698.0, "r²SCAN+rVV10": 823.0}, {"member": "AlH(CH3)2", "note": "None up to 923 K in rev-vdW-DF2, r²SCAN+rVV10, optB88-vdW and RPBE. The precursor's carbon has no sink in the model's main runs, so any that stays shuts the face, and limits the growth by assumption. A lack of deposition by the precursor alone, or a window's upper end, is therefore no sign that it's stable. In the other limit, if its carbon can also become graphite with no barrier, which may be too easy, the precursor alone first goes on depositing at 475 °C in rev-vdW-DF2. Only bare C atoms and chains become graphite, so any other fragments can jam the face, and delay that by over 100 K."}, {"member": "AlH3(N(CH3)3)", "note": "None up to 923 K in rev-vdW-DF2, r²SCAN+rVV10, optB88-vdW and RPBE. The precursor's carbon has no sink in the model's main runs, so any that stays shuts the face, and limits the growth by assumption. A lack of deposition by the precursor alone, or a window's upper end, is therefore no sign that it's stable. In the other limit, if its carbon can also become graphite with no barrier, which may be too easy, the precursor alone first goes on depositing at 475 °C in rev-vdW-DF2. Only bare C atoms and chains become graphite, so any other fragments can jam the face, and delay that by over 100 K."}, {"member": "AlI3 and then H2", "note": "None up to 923 K in RPBE. With shared crowding, 848 K. The cycles already deposit from 623 K in rev-vdW-DF2 (solid AlN), 673 K in r²SCAN+rVV10 (solid AlN) and 623 K in optB88-vdW (solid AlN), and only the favouring of that solid keeps this from counting. How much of it would form wasn't calculated. At 400 °C rev-vdW-DF2 favours solid AlN after Co(iPr-dad)2, by 0.91 eV an atom; and AlN after AlI3, by 0.83 eV an atom. The model keeps such atoms on top, for another dose to remove, so a real film may be less pure, or that solid. The precursor's carbon has no sink in the model's main runs, so any that stays shuts the face, and limits the growth by assumption. A lack of deposition by the precursor alone, or a window's upper end, is therefore no sign that it's stable. In the other limit, if its carbon can also become graphite with no barrier, which may be too easy, the precursor alone first goes on depositing at 475 °C in rev-vdW-DF2. Only bare C atoms and chains become graphite, so any other fragments can jam the face, and delay that by over 100 K.", "rev-vdW-DF2": 673.0, "r²SCAN+rVV10": 798.0, "optB88-vdW": 673.0}], "agreement": {"margin": 25.0, "all methods": {"on_each_member's_sign": {"agree": 3, "disagree": 0}, "on_each_pair's_order": {"agree": 2, "disagree": 0, "too_close_to_tell": 1}}, "r²SCAN+rVV10 against rev-vdW-DF2": {"on_each_member's_sign": {"agree": 3, "disagree": 0}, "on_each_pair's_order": {"agree": 2, "disagree": 0, "too_close_to_tell": 1}, "mean_difference": 117.0, "mean_absolute_difference_as_percent_of_the_mean_size": 17.8, "mean_absolute_difference_in_changes_between_members_as_percent_of_their_mean_size": 25.0}, "optB88-vdW against rev-vdW-DF2": {"on_each_member's_sign": {"agree": 2, "disagree": 0}, "on_each_pair's_order": {"agree": 1, "disagree": 0}, "mean_difference": 12.5, "mean_absolute_difference_as_percent_of_the_mean_size": 2.0, "mean_absolute_difference_in_changes_between_members_as_percent_of_their_mean_size": 33.3}}}, {"quantity": "the width of the film's window of self-limited growth up to 400 °C, in K (25 for each temperature in it)", "methods_and_checks": ["Our own mean-field simulations of thermal ALD on one face of the film, every 25 °C from 50 to 650 °C, with rate constants from plane-wave DFT: rev-vdW-DF2's structures and vibrations, and each functional's single points. Doses are 10 Pa of the precursor for 2 s and 100 Pa of each co-reactant for 10 s. optB88-vdW is close kin to rev-vdW-DF2, and RPBE has no dispersion, which can give a molecule a false barrier to landing. The model has only the film's own surface and buries free carbon only where a quantity says so, so it can miss the decomposition that ends a real window. It assumes that by-products never return, so that an uphill cycle can run, that a dose of Si or B limits itself, and that just one layer of a compound film can react in a cycle, and mixes freely. It also assumes that H and a co-reactant's own species don't crowd the precursor's, though in DFT's layers they do. Many windows rest on that, so a note gives rev-vdW-DF2's value with shared crowding where it differs. Each cycle has its own list of steps, whose choice can change a carbon-bearing precursor's growth hundreds of times, and decide whether there is any. A full layer can jam, since a step's products need their whole size in it, which can give a false lack of growth. Growth can be very sensitive to those sizes: making one residue 7% smaller cut one cycle's a hundredfold, and giving fragments that differ only in H their own sizes, in place of one, moved some onsets by over 200 K, in several functionals alike. Growth counts as the film's where it's near its composition, the precursor doesn't go on depositing with its residues, and no one foreign solid stays favoured, with over one atom a nm² of its foreign elements on the face, through all the doses (in unlimited growth, the precursor's) of the last cycle, or of most of the last ones where they swing. One usually is after some dose, so a real film may be impure. Growth doesn't count as self-limited where a longer dose of the precursor, or of a co-reactant with Al or Zn, was found to raise the deposit steeply, to several layers. All four functionals put every checked deposition from a halide, a carbonyl or RuO4 too far uphill, by about half of its enthalpy's mean size, so a lack of growth, or etching, may be false even where they agree. This model missed our pass mark against published processes (70% of each outcome right, and temperatures within 50 K, better than guessing their median and 75% in order). So did an earlier version, whose cases guided its changes. It ran at its own doses, on flat faces, and is fitted to no case, but wasn't built blind to any. Growth counted, self-limited or not, at any temperature that the paper tried, unless one foreign solid stayed favoured. The figures are rev-vdW-DF2's. Its new cases are too few for a pass. Of 6 processes that grew the metal, it grew it in 3, but all of those are just old cases with one more dose. In 6 that grew an oxide or a nitride, it grew no metal, but nothing else either. For 7 precursors, its temperatures of decomposition were a mean 219 K from the published ones (42% of the absolute temperature; +162 K with its sign), or 120 K (23%; +40 K) if their carbon can become graphite, against 85 K for guessing their median. Many of the published ones are only upper bounds, and one is disputed. On the old cases, which are no test of the changes, it grew the metal in 19 of the 24 that did (RPBE in 4, and rev-vdW-DF2 in 2 if every adsorbate crowds every other), and wrongly in 3 of the 11 that didn't. It was off by 78 K (16%; +58 K) in 18 lowest reported temperatures of growth, against 47 K for guessing, and by 267 K (50%; +255 K) in 8 of decomposition, or 126 K (24%; +37 K) with graphite, against 86 K. Temperatures outside 50 to 650 °C count as those ends, and without graphite 9 of the 15 precursors didn't decompose below 650 °C. Most of the processes that grew the metal burn the ligands of Ru, Rh or Ir, and none confirms the model's growth from a chloride, or of a silicide or an aluminide. The model also missed our pass mark on published processes for Co, Cu, Ni, Pt, W and four nitrides, with no silicide or aluminide among them. They were listed beforehand, but the model was then changed after runs on closely related cycles, and a few weren't calculated. In rev-vdW-DF2 it grew the metal in 13 of 15 that did (7 if every adsorbate crowds every other, and 4 in RPBE), though two of those were only a Cu precursor's own decomposition. The count stayed at 13 until more of nitrogen's steps were added, which made it 14, but that came after these results had been seen, so the gain is no test. It grew the metal in just 2 of 12 more that had been set aside as poorer tests. It grew a conducting nitride in 2 of 10 that did, and only from 450 °C. Of 28 that gave an oxide, another nitride or nothing, it wrongly grew the conductor in 11 (4 with that crowding), and nothing in 14. With O₂ or O₃ as the only co-reactant, all 12 processes of Co, Cu, Ni and W really gave oxides, but it gave the metal in 7. It was off by a mean 122 K (23% of the absolute temperature; +89 K with its sign) in 11 lowest reported temperatures of growth, most of all on the nitrides, against 79 K for guessing their median. In 11 temperatures of decomposition, many only bounds and none on Cu or Ni, it was off by 264 K (51%; +264 K), or 135 K (26%; +84 K) with graphite, against 66 K. Those figures count as 650 °C the 2 that didn't grow below that, and the 7 that didn't decompose (1 with graphite)."], "members": [{"member": "Al(C2H5)3", "note": "The precursor's carbon has no sink in the model's main runs, so any that stays shuts the face, and limits the growth by assumption. A lack of deposition by the precursor alone, or a window's upper end, is therefore no sign that it's stable. In the other limit, if its carbon can also become graphite with no barrier, which may be too easy, the precursor alone first goes on depositing at 475 °C in rev-vdW-DF2. Only bare C atoms and chains become graphite, so any other fragments can jam the face, and delay that by over 100 K.", "rev-vdW-DF2": 0.0, "r²SCAN+rVV10": 0.0, "optB88-vdW": 0.0, "RPBE": 0.0}, {"member": "Al(CH3)2Cl and then H2", "note": "At 375 °C rev-vdW-DF2 favours solid AlN after Co(iPr-dad)2, by 0.81 eV an atom; and C after Al(CH3)2Cl, by 1.92 eV an atom. The model keeps such atoms on top, for another dose to remove, so a real film may be less pure, or that solid. The precursor's carbon has no sink in the model's main runs, so any that stays shuts the face, and limits the growth by assumption. A lack of deposition by the precursor alone, or a window's upper end, is therefore no sign that it's stable. In the other limit, if its carbon can also become graphite with no barrier, which may be too easy, the precursor alone first goes on depositing at 475 °C in rev-vdW-DF2. Only bare C atoms and chains become graphite, so any other fragments can jam the face, and delay that by over 100 K.", "rev-vdW-DF2": 100.0, "r²SCAN+rVV10": 0.0, "optB88-vdW": 75.0, "RPBE": 0.0}, {"member": "Al(CH3)3", "note": "The precursor's carbon has no sink in the model's main runs, so any that stays shuts the face, and limits the growth by assumption. A lack of deposition by the precursor alone, or a window's upper end, is therefore no sign that it's stable. In the other limit, if its carbon can also become graphite with no barrier, which may be too easy, the precursor alone first goes on depositing at 475 °C in rev-vdW-DF2. Only bare C atoms and chains become graphite, so any other fragments can jam the face, and delay that by over 100 K.", "rev-vdW-DF2": 0.0, "r²SCAN+rVV10": 0.0, "optB88-vdW": 0.0, "RPBE": 0.0}, {"member": "Al(CH3)3 and then H2", "note": "The precursor's carbon has no sink in the model's main runs, so any that stays shuts the face, and limits the growth by assumption. A lack of deposition by the precursor alone, or a window's upper end, is therefore no sign that it's stable. In the other limit, if its carbon can also become graphite with no barrier, which may be too easy, the precursor alone first goes on depositing at 475 °C in rev-vdW-DF2. Only bare C atoms and chains become graphite, so any other fragments can jam the face, and delay that by over 100 K.", "rev-vdW-DF2": 0.0, "r²SCAN+rVV10": 0.0, "optB88-vdW": 0.0, "RPBE": 0.0}, {"member": "Al(CH3CH(CH2)CH3)3", "note": "The precursor's carbon has no sink in the model's main runs, so any that stays shuts the face, and limits the growth by assumption. A lack of deposition by the precursor alone, or a window's upper end, is therefore no sign that it's stable. In the other limit, if its carbon can also become graphite with no barrier, which may be too easy, the precursor alone first goes on depositing at 475 °C in rev-vdW-DF2. Only bare C atoms and chains become graphite, so any other fragments can jam the face, and delay that by over 100 K.", "rev-vdW-DF2": 0.0, "r²SCAN+rVV10": 0.0, "optB88-vdW": 0.0, "RPBE": 0.0}, {"member": "Al(N(CH3)2)3 and then H2", "note": "The precursor's carbon has no sink in the model's main runs, so any that stays shuts the face, and limits the growth by assumption. A lack of deposition by the precursor alone, or a window's upper end, is therefore no sign that it's stable. In the other limit, if its carbon can also become graphite with no barrier, which may be too easy, the precursor alone first goes on depositing at 475 °C in rev-vdW-DF2. Only bare C atoms and chains become graphite, so any other fragments can jam the face, and delay that by over 100 K.", "rev-vdW-DF2": 0.0, "r²SCAN+rVV10": 0.0, "optB88-vdW": 0.0, "RPBE": 0.0}, {"member": "AlCl3 and then H2", "note": "The precursor's carbon has no sink in the model's main runs, so any that stays shuts the face, and limits the growth by assumption. A lack of deposition by the precursor alone, or a window's upper end, is therefore no sign that it's stable. In the other limit, if its carbon can also become graphite with no barrier, which may be too easy, the precursor alone first goes on depositing at 475 °C in rev-vdW-DF2. Only bare C atoms and chains become graphite, so any other fragments can jam the face, and delay that by over 100 K.", "rev-vdW-DF2": 0.0, "r²SCAN+rVV10": 0.0, "optB88-vdW": 0.0, "RPBE": 0.0}, {"member": "AlH(CH3)2", "note": "The precursor's carbon has no sink in the model's main runs, so any that stays shuts the face, and limits the growth by assumption. A lack of deposition by the precursor alone, or a window's upper end, is therefore no sign that it's stable. In the other limit, if its carbon can also become graphite with no barrier, which may be too easy, the precursor alone first goes on depositing at 475 °C in rev-vdW-DF2. Only bare C atoms and chains become graphite, so any other fragments can jam the face, and delay that by over 100 K.", "rev-vdW-DF2": 0.0, "r²SCAN+rVV10": 0.0, "optB88-vdW": 0.0, "RPBE": 0.0}, {"member": "AlH3(N(CH3)3)", "note": "The precursor's carbon has no sink in the model's main runs, so any that stays shuts the face, and limits the growth by assumption. A lack of deposition by the precursor alone, or a window's upper end, is therefore no sign that it's stable. In the other limit, if its carbon can also become graphite with no barrier, which may be too easy, the precursor alone first goes on depositing at 475 °C in rev-vdW-DF2. Only bare C atoms and chains become graphite, so any other fragments can jam the face, and delay that by over 100 K.", "rev-vdW-DF2": 0.0, "r²SCAN+rVV10": 0.0, "optB88-vdW": 0.0, "RPBE": 0.0}, {"member": "AlI3 and then H2", "note": "With shared crowding, 0 K. At 400 °C rev-vdW-DF2 favours solid AlN after Co(iPr-dad)2, by 0.91 eV an atom; and AlN after AlI3, by 0.83 eV an atom. The model keeps such atoms on top, for another dose to remove, so a real film may be less pure, or that solid. The precursor's carbon has no sink in the model's main runs, so any that stays shuts the face, and limits the growth by assumption. A lack of deposition by the precursor alone, or a window's upper end, is therefore no sign that it's stable. In the other limit, if its carbon can also become graphite with no barrier, which may be too easy, the precursor alone first goes on depositing at 475 °C in rev-vdW-DF2. Only bare C atoms and chains become graphite, so any other fragments can jam the face, and delay that by over 100 K.", "rev-vdW-DF2": 25.0, "r²SCAN+rVV10": 0.0, "optB88-vdW": 25.0, "RPBE": 0.0}], "agreement": {"margin": 25.0, "all methods but RPBE": {"on_each_member's_sign": {"agree": 0, "disagree": 0, "too_close_to_tell": 10}, "on_each_pair's_order": {"agree": 0, "disagree": 0, "too_close_to_tell": 45}}, "all methods": {"on_each_member's_sign": {"agree": 0, "disagree": 0, "too_close_to_tell": 10}, "on_each_pair's_order": {"agree": 0, "disagree": 0, "too_close_to_tell": 45}}, "r²SCAN+rVV10 against rev-vdW-DF2": {"on_each_member's_sign": {"agree": 0, "disagree": 0, "too_close_to_tell": 10}, "on_each_pair's_order": {"agree": 0, "disagree": 0, "too_close_to_tell": 45}, "mean_difference": -12.5, "mean_absolute_difference_as_percent_of_the_mean_size": null, "mean_absolute_difference_in_changes_between_members_as_percent_of_their_mean_size": null}, "optB88-vdW against rev-vdW-DF2": {"on_each_member's_sign": {"agree": 1, "disagree": 0, "too_close_to_tell": 9}, "on_each_pair's_order": {"agree": 9, "disagree": 0, "too_close_to_tell": 36}, "mean_difference": -2.5, "mean_absolute_difference_as_percent_of_the_mean_size": null, "mean_absolute_difference_in_changes_between_members_as_percent_of_their_mean_size": null}, "RPBE against rev-vdW-DF2": {"on_each_member's_sign": {"agree": 0, "disagree": 0, "too_close_to_tell": 10}, "on_each_pair's_order": {"agree": 0, "disagree": 0, "too_close_to_tell": 45}, "mean_difference": -12.5, "mean_absolute_difference_as_percent_of_the_mean_size": null, "mean_absolute_difference_in_changes_between_members_as_percent_of_their_mean_size": null}}}]}